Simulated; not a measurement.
{"property": "the segregation of a surface solute to a step, and its effect on the step's energy", "crystal": "fcc Rh", "terrace": "(111)", "step": "the B step (close-packed, with a triangular microfacet)", "guest": "Mo", "series": ["Solutes at the B step (close-packed, with a triangular microfacet) on Rh(111), by the guest", "Mo as a solute at steps, by the surface and its step"], "method": "Plane-wave PAW DFT in VASP 6.6.1, in PBEsol, RPBE and LDA, with the datasets Mo_pv and Rh (made for PBE), a cutoff of 400 eV and 0.3 eV of first-order Methfessel–Paxton smearing, from which the energies are extrapolated to none. PBEsol relaxed the atoms, keeping their symmetry, until no force passed 0.019 eV/Å, with rough real-space projectors and 8 k-points in the whole zone. Each method's energy is a single point on that structure, stretched to the method's own bulk lattice, on 18 k-points in PBEsol and as dense a mesh in the others. The guest began with 6 μB (shared over all its dataset's valence electrons) in every run, with collinear spins, from a density without spin. The guest's moment is that within its PAW sphere. Rh is nearly magnetic, so the LDA takes the place of r²SCAN+rVV10, which in a test with Co in Rh gave the whole slab a spin-density wave. There is no spin–orbit, zero-point or thermal term. No reconstruction was tried, though some real faces and edges have one. The slab is a (332) vicinal face of 81 atoms, about 5 layers thick with its lowest 39 atoms held, whose terraces are 12.3 Å wide. It has one guest in each 8.0 Å along the steps. All sites share that cell and k-mesh, and the single points have a dipole correction.", "definitions": "The guest took the place of one Rh atom in the top layer: in the terrace's middle, in the step's edge, or in its foot, which is the lower terrace's first bare row. It was also added against the step, where the next row would begin, and in each sort of hollow in the terrace's middle. Those slabs have one more Rh atom, which is counted at the bulk metal's energy, as if it came from a kink. Deeper sites, kinks and pairs of guests weren't tried, and any of them may lie lower. The binding is the lowest energy in the terrace's middle less the lowest at the step, so a positive one means that the guest gathers at steps. The ratio of occupancies is the Boltzmann factor of that alone, for dilute guests in equilibrium. The change in the step's energy is for moving one guest from the terraces to each 8.0 Å of step. Distances are PBEsol's, with the edge and the terrace's plane taken at the unrelaxed sites, and neighbours' coordinates are along the step, across it towards the lower terrace, and up from the terrace. A change in the work function is from the clean slab's, is converged only to about 0.04 eV, and is left out where a run's density hadn't settled enough for that.", "known_errors": "This method missed our check against 30 observations of whether a guest gathers at steps, which asked it to beat always guessing steps. The sign of r²SCAN+rVV10's binding was right in 27 of the 29 that it was run on, and PBEsol's and RPBE's in 28 of 30, exactly as many as by that guess. Every wrong sign was that of a binding within about 0.06 eV of zero, and r²SCAN+rVV10's for Fe in Pt compared unlike magnetic states. The test is weak: only two of the observed guests stay on terraces, several were seen as rows and not as single atoms, and it doesn't test the binding's size. Those counts are for our usual k-mesh. On a denser one, r²SCAN+rVV10's binding of S on Cu(100) goes from just under zero to 0.02 eV, which makes that sign wrong too. The cell's size is the largest numerical error that we found. In PBEsol tests of guests on Cu, Mo and Ru, terraces about 1.5 times as wide moved the binding by 0.01 to 0.12 eV, which is 5 to 40% of those over 0.1 eV. From five to seven layers, that of Cu in Mo ranged from 0.30 to 0.35 eV. From five to eight, that of In in Cu fell from 0.13 to 0.09 eV, though on a denser k-mesh only from 0.11 to 0.10. Denser meshes moved four guests' bindings by at most 0.02 eV (17%), but that of S on a thinner slab of Cu(100) from 0.03 to 0.06 eV. For 40 guests on Cu and Ag that we chose for their sensitivity to the mesh, one 1.4 times as dense each way as our usual one moved the bindings by a median of 0.03 eV and by at most 0.05 eV, and those over 0.1 eV by 4 to 30%. On Al, a mesh 1.7 times as dense each way as our usual one moved them by up to 0.05 eV, which took that of Ag from 0.25 to 0.20 eV (20%). Relaxing in each method moved those of In and O on Cu, which have no spin, by under 0.01 eV (5%). In r²SCAN+rVV10 it lowered that of Mo in Cu, whose moment differs between methods, by 0.03 eV (19%). Randomly moved starts found no lower site in four cases.", "binding_to_the_step_eV": {"PBEsol": 0.45, "RPBE": 0.48, "LDA": 0.43}, "agreement": "The methods agree on its sign, and their range is 11% of their mean.", "energies_relative_to_that_in_the_terrace_eV": {"in the edge": {"PBEsol": 0.08, "RPBE": 0.12, "LDA": 0.06}, "in the foot": {"PBEsol": -0.45, "RPBE": -0.48, "LDA": -0.43}, "added against the step": {"PBEsol": 0.93, "RPBE": 0.9, "LDA": 0.91}, "added on the terrace": {"PBEsol": 1.93, "RPBE": 1.69, "LDA": 1.95}}, "lowest_at_the_step": {"PBEsol": "in the foot", "RPBE": "in the foot", "LDA": "in the foot"}, "check_of_the_k_mesh": "On the relaxations' mesh, which is about 1.5 times as coarse each way, PBEsol's binding changes by +0 meV (0%), and its energies relative to the terrace by up to 21 meV. The values' own mesh usually errs by much less.", "log10_of_the_ratio_of_the_best_step_site's_occupancy_to_the_best_terrace_site's": {"25 °C": {"PBEsol": 7.6, "RPBE": 8.1, "LDA": 7.3}, "200 °C": {"PBEsol": 4.8, "RPBE": 5.1, "LDA": 4.6}, "400 °C": {"PBEsol": 3.3, "RPBE": 3.6, "LDA": 3.2}}, "change_in_the_step's_energy_at_this_coverage_meV_per_ang": {"PBEsol": -56, "RPBE": -59, "LDA": -54}, "clean_step_energy_from_thicker_slabs_meV_per_ang": {"PBEsol": 195, "RPBE": 148, "LDA": 209}, "sites": [{"site": 1, "place": "in the terrace", "nearest_atoms": "3 Rh beneath the surface at 2.56 Å and 6 Rh of the terrace at 2.64 to 2.67 Å", "above_the_terrace's_plane_ang": -0.1, "energy_relative_to_that_in_the_terrace_eV": {"PBEsol": 0.0, "RPBE": 0.0, "LDA": 0.0}, "change_in_the_work_function_eV": {"PBEsol": -0.02}, "moment_muB": {"PBEsol": 0.0, "RPBE": 0.0, "LDA": 0.0}, "neighbours_from_the_guest_ang": ["Rh 1.33 0.76 -2.05", "Rh -1.33 0.76 -2.05", "Rh 0.00 -1.53 -2.06", "Rh 2.64 -0.01 0.07", "Rh -2.64 -0.01 0.07", "Rh 1.33 -2.29 0.07", "Rh -1.33 -2.29 0.07", "Rh 1.32 2.32 0.05", "Rh -1.32 2.32 0.05"]}, {"site": 2, "place": "in the edge", "nearest_atoms": "1 Rh beneath the surface at 2.46 Å, 2 Rh of the foot at 2.54 Å, 2 Rh of the terrace at 2.55 Å and 2 Rh of the edge at 2.64 Å", "beyond_the_edge_ang": -0.15, "above_the_edge_ang": -0.16, "energy_relative_to_that_in_the_terrace_eV": {"PBEsol": 0.08, "RPBE": 0.12, "LDA": 0.06}, "change_in_the_work_function_eV": {"PBEsol": -0.11}, "moment_muB": {"PBEsol": 0.0, "RPBE": 0.0, "LDA": 0.0}, "neighbours_from_the_guest_ang": ["Rh 0.00 -1.40 -2.03", "Rh -1.32 0.96 -1.95", "Rh 1.32 0.96 -1.95", "Rh -1.33 -2.18 0.11", "Rh 1.33 -2.18 0.11", "Rh 2.64 0.05 0.09", "Rh -2.64 0.05 0.09"]}, {"site": 3, "place": "in the foot", "nearest_atoms": "2 Rh of the edge at 2.56 Å, 2 Rh of the terrace at 2.63 Å, 2 Rh of the foot at 2.65 Å and 5 Rh beneath the surface at 2.69 to 2.72 Å", "beyond_the_edge_ang": 0.79, "above_the_edge_ang": -2.1, "energy_relative_to_that_in_the_terrace_eV": {"PBEsol": -0.45, "RPBE": -0.48, "LDA": -0.43}, "change_in_the_work_function_eV": {"PBEsol": -0.03}, "moment_muB": {"PBEsol": 0.0, "RPBE": 0.0, "LDA": 0.0}, "neighbours_from_the_guest_ang": ["Rh 1.31 -0.88 2.02", "Rh -1.31 -0.88 2.02", "Rh 1.31 2.28 -0.11", "Rh -1.31 2.28 -0.11", "Rh 2.65 0.01 -0.05", "Rh -2.65 0.01 -0.05", "Rh 1.33 -2.34 -0.09", "Rh -1.33 -2.34 -0.09", "Rh 1.33 0.72 -2.24", "Rh -1.33 0.72 -2.24", "Rh 0.00 -1.56 -2.22"]}, {"site": 4, "place": "added against the step", "nearest_atoms": "1 Rh of the foot at 2.44 Å, 2 Rh of the terrace at 2.45 Å and 2 Rh of the edge at 2.50 Å", "beyond_the_edge_ang": 2.14, "above_the_edge_ang": -0.23, "energy_relative_to_that_in_the_terrace_eV": {"PBEsol": 0.93, "RPBE": 0.9, "LDA": 0.91}, "change_in_the_work_function_eV": {"PBEsol": -0.25}, "moment_muB": {"PBEsol": 0.0, "RPBE": 0.0, "LDA": 0.0}, "neighbours_from_the_guest_ang": ["Rh 0.00 -1.40 -2.00", "Rh -1.35 0.93 -1.82", "Rh 1.35 0.93 -1.82", "Rh -1.34 -2.11 0.14", "Rh 1.34 -2.11 0.14"]}, {"site": 5, "place": "added on the terrace, in an hcp hollow", "nearest_atoms": "3 Rh of the terrace at 2.29 Å", "above_the_terrace's_plane_ang": 1.59, "energy_relative_to_that_in_the_terrace_eV": {"PBEsol": 1.93, "RPBE": 1.69, "LDA": 1.95}, "change_in_the_work_function_eV": {"PBEsol": -0.7}, "moment_muB": {"PBEsol": 0.0, "RPBE": 0.0, "LDA": 0.0}, "neighbours_from_the_guest_ang": ["Rh -1.43 -0.85 -1.57", "Rh 1.43 -0.85 -1.57", "Rh 0.00 1.66 -1.58"]}, {"site": 6, "place": "added on the terrace, in an fcc hollow", "nearest_atoms": "3 Rh of the terrace at 2.28 Å", "above_the_terrace's_plane_ang": 1.63, "energy_above_this_place's_lowest_in_the_relaxations_eV": {"PBEsol": 0.19}, "moment_muB": {"PBEsol": 0.0}}], "clean_slab_in_PBEsol": {"work_function_eV": 5.08, "atom_of_the_terrace": {"neighbours_within_3.2_ang": 9, "filled_d_states'_centre_relative_to_the_Fermi_level_eV": -2.54}, "atom_of_the_foot": {"neighbours_within_3.2_ang": 11, "filled_d_states'_centre_relative_to_the_Fermi_level_eV": -2.91}, "atom_of_the_edge": {"neighbours_within_3.2_ang": 7, "filled_d_states'_centre_relative_to_the_Fermi_level_eV": -2.35}}, "bulk_lattices_ang": {"PBEsol": {"a": 3.774}, "RPBE": {"a": 3.848}, "LDA": {"a": 3.754}}, "doubts": ["Some of these results are doubtful; see the notes after them."], "notes_on_the_results": {"doubts": ["The single points leave forces of up to 0.37 eV/Å in RPBE, so relaxing further in that method would change the energy more than usual."]}, "run_times": ["PBEsol fit of a bulk lattice, in VASP (1 atoms): 28 s on 16 vCPUs (Intel Xeon).", "RPBE fit of a bulk lattice, in VASP (1 atoms): 28 s on 16 vCPUs (AMD EPYC).", "LDA fit of a bulk lattice, in VASP (1 atoms): 46 s on 16 vCPUs (AMD EPYC).", "PBEsol relaxation of a slab, in VASP (27 atoms): 753 s on 16 vCPUs (AMD EPYC).", "PBEsol relaxation of a slab, in VASP, 6 runs (81 to 82 atoms): 1,478 to 4,376 s each on 32 vCPUs (AMD EPYC, Intel Xeon).", "PBEsol single point of a slab, in VASP, 7 runs (81 to 82 atoms): 611 to 4,031 s each on 32 vCPUs (AMD EPYC, Intel Xeon).", "RPBE single point of a slab, in VASP, 5 runs (81 to 82 atoms): 1,661 to 3,245 s each on 32 vCPUs (AMD EPYC).", "LDA single point of a slab, in VASP, 5 runs (81 to 82 atoms): 1,728 to 3,649 s each on 32 vCPUs (AMD EPYC)."]}